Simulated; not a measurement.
{"series": "Pairs of Si on a site of Hf with a defect on a site of Hf in zircon-type HfSiO4, at the charge 0", "what_changes": "the partner", "about": "These values are gathered from the members' own records, and the series may have further members that aren't given here. A pair of members is compared in the methods that have both. The methods disagree on it if two put it in opposite orders, each by more than any stated margin, and it's otherwise too close to tell if one is within that margin. Signs are counted likewise. A percentage is null where the mean size is within the margin. Agreement between methods doesn't show that they're right.", "quantities": [{"quantity": "the relaxation volume, in Å³", "methods_and_checks": ["Plane-wave PAW DFT, from supercells' stresses, with each method on its own lattice. Against measurements, and as a share of their mean size, HSE06 missed the volumes of 12 dopants in Si, Ge, GaAs and diamond by 20% on average, the pressure shifts of 16 levels in Si, Ge, GaAs and InP by 19%, and the traceless dipoles of 6 defects in Si and diamond by 26%, with every clear sign right. Most of those levels' shifts are largely the band's own. No other host was checked, and so no oxide or nitride."], "members": [{"member": "Si on a site of Hf", "HSE06": -10.0, "DD-r²SCAN": -11.3, "r²SCAN": -10.9, "HSEsol": -11.5}, {"member": "Ti on a site of Hf", "HSE06": -14.5, "DD-r²SCAN": -15.1, "r²SCAN": -14.8}, {"member": "a vacancy of Hf", "HSE06": 6.0, "DD-r²SCAN": 4.4, "r²SCAN": 4.1}], "agreement": {"margin": 0.7, "all methods": {"on_each_member's_sign": {"agree": 3, "disagree": 0}, "on_each_pair's_order": {"agree": 3, "disagree": 0}}, "DD-r²SCAN against HSE06": {"on_each_member's_sign": {"agree": 3, "disagree": 0}, "on_each_pair's_order": {"agree": 3, "disagree": 0}, "mean_difference": -1.17, "mean_absolute_difference_as_percent_of_the_mean_size": 11.5, "mean_absolute_difference_in_changes_between_members_as_percent_of_their_mean_size": 4.9}, "r²SCAN against HSE06": {"on_each_member's_sign": {"agree": 3, "disagree": 0}, "on_each_pair's_order": {"agree": 3, "disagree": 0}, "mean_difference": -1.03, "mean_absolute_difference_as_percent_of_the_mean_size": 10.2, "mean_absolute_difference_in_changes_between_members_as_percent_of_their_mean_size": 7.8}}}]}